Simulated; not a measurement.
{"film": "amorphous In–Sb oxide (In:Sb = 5:1)", "defect": "an oxygen vacancy", "series": "Oxygen vacancies in amorphous In–Sb oxide (In:Sb = 5:1), from site to site", "method": "Plane-wave PAW DFT in our DFT code, at the one k-point (¼, ¼, ¼) and at the film's own fixed lattice. r²SCAN found the structures, with the middle of a smooth cutoff at 330 eV in the searches and then at 540 eV. HSE06, DD-PBE0 and HISS are single points at those structures, at 510 eV. DD-PBE0 has 1/ε∞ = 0.25 of exact exchange, by the film's calculated ε∞, and HISS is a double range-separated hybrid. An even number of electrons was relaxed without spin, and then tested for a lower magnetic state in r²SCAN, but in the hybrids only at saddles with a narrow gap. \"HSE06, relaxed\" is no single point, but has each structure converged again in HSE06. At each charge DFT relaxed starting structures about the site, and for a full shell that stayed there a learned potential proposed more. The lowest form at the site was taken, which needn't be the lowest in the cell. Where hops were searched, it then settled, step by step, into any lower minimum that it reaches with its electrons kept, either over less than 0.2 eV or, if that minimum is no hop away, by a way no higher than its lowest hop. Values are for the settled form unless they say otherwise. A vacancy lies at that O site of the perfect film which is left over when all O are matched to those by the least movement, so it can move while trapped electrons stay on some of the same metals. An ionised one often settles at another site, and its main level then includes that move. Annealing, which wasn't done, would let an ionised one find lower sites and the glass close up further about it, and so raise its levels. Where no other start held two electrons, some moved metals or an O by 1 to 3 Å to make room for them, and how fast such a form arises is unknown. A hop moves an O or H by over 1.5 Å to another site, or changes what an H is bonded to. It keeps any trapped electrons at every minimum and saddle on its way, and in r²SCAN has a barrier back of at least 0.15 eV. Its barrier is r²SCAN's highest saddle over the start, with no zero-point energy or correction for images. Where it has several, those within 0.1 eV of that one were tested too, and some lower ones, as where its prefactor is large. Its rate adds the waiting time over any of them that lengthens the wait by a quarter or more in some method. An untested one may still be the slowest. A rate is along that one way, and counts no time in any minimum but the start. A hop's end may fall further. A single hop may be undone, so these aren't the activation energies of diffusion. Climbing-image nudged elastic bands (NEBs) ran towards the likeliest neighbouring minima. A saddle was sought at each hump, and any that converged was relaxed down both sides, until saddles, or NEBs with no hump, joined the two ends, or a few rounds had run. The lowest hops found are given, with each sort of end in turn. Rates are from harmonic transition-state theory with quantum modes and no thermal expansion, times Skodje and Truhlar's tunnelling factor for a parabolic barrier. A prefactor is one saddle's rate divided by exp(−barrier/kT), so it includes the zero-point energy, which the barrier leaves out. Every method's rate has r²SCAN's prefactor, in which any other mode within 15 cm⁻¹ of zero counts as 15. The modes are the whole cell's, at the lower cutoff. Structures and charges are r²SCAN's. A metal counts as bonded to O and to H within 2.65 and 2.45 Å for In and 2.55 and 2.25 Å for Sb. A bond to O is broken or made if it passes that by 0.15 Å on both sides. Coordinates are in Å from the O, the vacant site, the H or the middle of two H.", "film's_making": "The film is modelled by 6 cubic and periodic cells of 160 atoms, with no surface and no hydrogen of their own. They're fully oxidised (In at +3, Sb at +5), so no cation dopes them, and they have no carriers. A learned potential cooled each from a melt, at 30 K/ps from 1,900 to 700 K, at no pressure. Its cations began mixed at random, and cells so small can't show whether they would separate. 4 more of this film's cells were dropped for an O–O bond. r²SCAN relaxed the cells to zero pressure, though a cube keeps a shear stress, mostly of 1 to 2 GPa, and aged them: it put a vacancy (neutral, and +2) or a proton at each O, or a hydride beside each metal atom, relaxed, undid that and relaxed again, and kept forms that were over 0.04 eV lower with no O–O or metal–metal bond. A wider search can still find lower ones. A sputtered or ALD film isn't made so, and its structure may differ.", "known_errors": "A random sample of defects was repeated, across some tens of amorphous oxides of In or Sn with various other cations. At the same structures, 55 r²SCAN barriers differed in VASP by 0.04 eV (root mean square; 5% of their mean). Against the RPA at the same structures, 227 barriers differed by 14% of their mean in r²SCAN, 8% in HSE06, 7% in DD-PBE0 and 18% in HISS (root mean squares). On average r²SCAN's were 7% lower, and HISS's 7% higher. The following tests are of the same methods in amorphous In–Ga–Zn oxides, and not in this film. At 34 sites r²SCAN's search was repeated with twice the effort and another seed. Of their 50 lowest barriers, 37 stayed within 0.05 eV. The rest moved by a median of 24%, and three several-fold, mostly as the defect began in another form. At the full cutoff and with opposite finite differences, 12 hops' r²SCAN prefactors moved by 0.08 of a decade (root mean square; 20%), but the harmonic approximation itself wasn't tested. Converged again in cells eight times as large, in r²SCAN at the lower cutoff, 61 barriers moved by 0.10 eV (root mean square; 12% of their mean), and most where the defect rearranges the film widely. Nine more had saddles whose filled level lay over r²SCAN's conduction edge or within 0.3 eV of it, and at least four of those ionised. Even with their electrons kept at the defect, the nine fell by 25% on average (17% in HSE06 at those structures), and two by over 75%. ", "lab_check": "Nothing that this method gives for defects in this film has been checked against measurements. Against six measured amorphous oxides with Sn or Mg, HSE06's gaps were on average 31% too narrow, and HISS's and DD-PBE0's 12 and 15% off (root mean squares). What follows is of the same method in oxides of In, Ga and Zn alone. We found no measured barrier or rate that is known to be this defect's, so these values are unchecked. Models of films' anneals and transistors' drift that were built on like calculations have missed their tests against measurements.", "cell": {"atoms": "In50 Sb10 O100", "side_Å": 12.85, "film's_density_g/cm³": 6.74}, "site": "cell 1, site 126 (InSb), an O that was chosen at random, apart from its cell's others", "charges": [{"charge": "+2", "start": {"vacant_O_site_in_the_perfect_film": {"its_metals_(and_how_many_O_each_has)": "Sb at 1.98 Å (6 O), In at 2.11 Å (6 O)", "Bader_charge_e": -1.29, "electron's_potential_energy_over_the_mean_at_O_eV": 0.17}}, "search": "15 relaxations at neighbouring places, 46 NEBs and 63 saddles", "hops": [{"hop": "the vacancy moves", "saddles_on_the_way": 2, "film's_change": {"furthest_move": "O by 2.37 Å", "move_over_0.5_Å": "2 O, 1 Sb and 4 In", "bonds_broken": "9 In–O and 1 Sb–O", "bonds_made": "4 In–O and 1 Sb–O"}, "saddle": {"its_unstable_mode_moves_most": "O", "moving_O's_metals": "Sb at 1.89 Å (5 O), In at 2.13 Å (5 O), In at 2.65 Å (7 O)", "atoms_within_3.5_Å_of_the_moving_O_xyz": "O 0.00 0.00 0.00; Sb 1.33 -0.60 -1.19; In -0.54 1.29 1.61; O -0.35 -0.86 -2.30; O -2.30 0.95 0.52; In -2.42 -0.81 -0.70; O 0.41 -0.21 2.75; O 2.79 0.22 -0.16; In 0.79 -2.53 1.34; O 1.62 -2.41 -0.66; In -0.97 1.07 -2.93; O -1.99 -2.69 0.07; O 0.74 2.88 1.64", "imaginary_wavenumber_cm⁻¹": 135}, "end": {"metals_about_the_emptied_site": "In2Sb"}, "end_over_the_start_eV": {"r²SCAN": -0.97, "HSE06": -0.76, "DD-PBE0": -0.77, "HISS": -0.62, "HSE06, relaxed": -0.76}, "barrier_eV": {"r²SCAN": 0.42, "HSE06": 0.52, "DD-PBE0": 0.51, "HISS": 0.53, "HSE06, relaxed": 0.51}, "barrier's_range_across_methods": {"eV": 0.11, "percent_of_their_mean": 22}, "zero-point_change_eV": -0.04, "other_saddles_that_slow_it": [{"over_r²SCAN's_highest_eV": {"r²SCAN": -0.1, "HSE06": -0.09, "DD-PBE0": -0.09, "HISS": -0.03}, "imaginary_wavenumber_cm⁻¹": 60, "zero-point_change_eV": -0.04, "prefactor_THz": {"100 °C": 26.0, "250 °C": 23.0, "400 °C": 21.0}}], "rates": {"100 °C": {"prefactor_THz": 31.0, "log10_of_the_rate_per_second": {"r²SCAN": 7.8, "HSE06": 6.5, "DD-PBE0": 6.6, "HISS": 6.2, "HSE06, relaxed": 6.6}, "range_in_decades": 1.7}, "250 °C": {"prefactor_THz": 29.0, "log10_of_the_rate_per_second": {"r²SCAN": 9.4, "HSE06": 8.4, "DD-PBE0": 8.5, "HISS": 8.1, "HSE06, relaxed": 8.5}, "range_in_decades": 1.2}, "400 °C": {"prefactor_THz": 28.0, "log10_of_the_rate_per_second": {"r²SCAN": 10.2, "HSE06": 9.5, "DD-PBE0": 9.5, "HISS": 9.2, "HSE06, relaxed": 9.5}, "range_in_decades": 1.0}}, "notes": ["Its rates count the other saddle given too, while the barrier and the prefactor beside them are those of r²SCAN's highest alone. A height over it is from single points at both saddles, as the search left them, with spin tested only at a narrow gap. Relaxed HSE06 takes HSE06's."]}, {"hop": "the vacancy moves", "saddles_on_the_way": 2, "film's_change": {"furthest_move": "O by 2.69 Å", "move_over_0.5_Å": "1 O, 1 Sb and 2 In", "bonds_broken": "7 In–O and 1 Sb–O", "bonds_made": "2 In–O and 1 Sb–O"}, "saddle": {"its_unstable_mode_moves_most": "O", "moving_O's_metals": "Sb at 1.91 Å (5 O), In at 2.28 Å (5 O), In at 2.55 Å (6 O)", "atoms_within_3.5_Å_of_the_moving_O_xyz": "O 0.00 0.00 0.00; Sb -0.60 -1.41 -1.13; In 0.59 2.17 0.39; In -2.10 0.30 1.42; O -1.93 -1.78 0.25; O 1.19 1.95 -1.58; O -1.13 2.11 1.50; O 0.42 -0.83 -2.72; In 2.36 0.33 -1.95; O 0.28 -3.06 -0.70; In 2.33 -2.25 0.42; O 0.92 -2.52 1.87; O -1.32 -0.90 2.88; O 2.32 1.96 1.45; O -2.24 -1.43 -2.25", "imaginary_wavenumber_cm⁻¹": 98}, "end": {"metals_about_the_emptied_site": "In3Sb"}, "end_over_the_start_eV": {"r²SCAN": 0.18, "HSE06": 0.12, "DD-PBE0": 0.11, "HISS": -0.06, "HSE06, relaxed": 0.13}, "barrier_eV": {"r²SCAN": 0.65, "HSE06": 0.67, "DD-PBE0": 0.66, "HISS": 0.59, "HSE06, relaxed": 0.67}, "barrier's_range_across_methods": {"eV": 0.08, "percent_of_their_mean": 12}, "zero-point_change_eV": -0.01, "rates": {"100 °C": {"prefactor_THz": 15.0, "log10_of_the_rate_per_second": {"r²SCAN": 4.4, "HSE06": 4.1, "DD-PBE0": 4.2, "HISS": 5.2, "HSE06, relaxed": 4.2}, "range_in_decades": 1.1}, "250 °C": {"prefactor_THz": 16.0, "log10_of_the_rate_per_second": {"r²SCAN": 6.9, "HSE06": 6.7, "DD-PBE0": 6.8, "HISS": 7.5, "HSE06, relaxed": 6.8}, "range_in_decades": 0.8}, "400 °C": {"prefactor_THz": 16.0, "log10_of_the_rate_per_second": {"r²SCAN": 8.3, "HSE06": 8.2, "DD-PBE0": 8.2, "HISS": 8.8, "HSE06, relaxed": 8.2}, "range_in_decades": 0.6}}}, {"hop": "the vacancy moves", "saddles_on_the_way": 2, "film's_change": {"furthest_move": "O by 2.49 Å", "move_over_0.5_Å": "5 O, 7 In and 1 Sb", "bonds_broken": "9 In–O and 1 Sb–O", "bonds_made": "4 In–O and 2 Sb–O"}, "saddle": {"its_unstable_mode_moves_most": "O", "moving_O's_metals": "In at 2.06 Å (5 O), In at 2.09 Å (5 O)", "atoms_within_3.5_Å_of_the_moving_O_xyz": "O 0.00 0.00 0.00; In 1.93 0.62 0.36; In -1.04 -0.95 1.54; O 2.26 -1.79 -0.08; O -0.39 -2.86 0.59; Sb 0.74 -2.70 -0.95; In -1.59 2.29 -1.05; O -2.47 1.54 0.71; O 1.50 2.69 -0.11; O -2.77 -1.35 0.48; In -1.61 -0.97 -2.71; O 3.10 0.73 -1.38", "imaginary_wavenumber_cm⁻¹": 78}, "end": {"metals_about_the_emptied_site": "In3"}, "end_over_the_start_eV": {"r²SCAN": 0.36, "HSE06": 0.69, "DD-PBE0": 0.68, "HISS": 0.97, "HSE06, relaxed": 0.68}, "barrier_eV": {"r²SCAN": 0.66, "HSE06": 0.84, "DD-PBE0": 0.84, "HISS": 0.96, "HSE06, relaxed": 0.85}, "barrier's_range_across_methods": {"eV": 0.3, "percent_of_their_mean": 36}, "zero-point_change_eV": -0.06, "rates": {"100 °C": {"prefactor_THz": 21.0, "log10_of_the_rate_per_second": {"r²SCAN": 4.4, "HSE06": 1.9, "DD-PBE0": 2.0, "HISS": 0.3, "HSE06, relaxed": 1.8}, "range_in_decades": 4.1}, "250 °C": {"prefactor_THz": 16.0, "log10_of_the_rate_per_second": {"r²SCAN": 6.9, "HSE06": 5.1, "DD-PBE0": 5.2, "HISS": 3.9, "HSE06, relaxed": 5.0}, "range_in_decades": 2.9}, "400 °C": {"prefactor_THz": 15.0, "log10_of_the_rate_per_second": {"r²SCAN": 8.2, "HSE06": 6.9, "DD-PBE0": 6.9, "HISS": 6.0, "HSE06, relaxed": 6.8}, "range_in_decades": 2.3}}, "notes": ["In HISS there is little or no barrier back, so the end wouldn't last."]}]}, {"charge": "0", "start": {"vacant_O_site_in_the_perfect_film": {"its_metals_(and_how_many_O_each_has)": "Sb at 1.98 Å (6 O), In at 2.11 Å (6 O)", "Bader_charge_e": -1.29, "electron's_potential_energy_over_the_mean_at_O_eV": 0.17}, "trapped_electrons": {"of_the_highest_filled_level": "Sb with 5 O has 19% (and gains 0.80 e), In with 5 O has 13% (and gains 0.32 e)", "closest_of_those_metals": "Sb–In at 2.91 Å, against 3.12 in the perfect film"}}, "search": "16 relaxations at neighbouring places, 9 NEBs and 11 saddles", "ionising": "It can give electrons to the conduction band. In r²SCAN the lowest such way found has its top 0.87 eV over the start. That is only an upper bound, and has no rate, since the band lies well over its true edge at this k-point.", "hops": "None with a converged saddle and its electrons trapped all the way was found within about 3.5 eV, which doesn't show that there is none.", "notes": ["The search went on past any minimum in which its electrons stayed on the same two metals, or in the same lone pair of a Sn, Sb or Ge, and counted that as its own site."]}], "note_on_the_runs": "A run of rough relaxations has up to four, with the time of all and the steps of the longest.", "run_times": ["rough r²SCAN relaxations of a search, in our DFT code, 8 runs (159 atoms): 375 to 1,094 s each on 4 vCPUs (AMD EPYC, Intel Xeon).", "rough r²SCAN bands, with their saddles and descents, in our DFT code, 55 runs (159 atoms): 345 to 5,186 s each on 4 vCPUs (AMD EPYC, Intel Xeon).", "r²SCAN saddle search and single point, in our DFT code, 4 runs (159 atoms): 294 to 320 s each on 8 vCPUs (Intel Xeon).", "single points in HSE06, DD-PBE0, HISS, with the search for lower states, in our DFT code, 6 runs (159 atoms): 623 to 1,318 s each on 16 vCPUs (AMD EPYC, Intel Xeon).", "HSE06 saddle search and single point, in our DFT code, 3 runs (159 atoms): 1,231 to 1,863 s each on 16 vCPUs (Intel Xeon).", "r²SCAN relaxation and single point, in our DFT code, 3 runs (159 atoms): 233 to 401 s each on 8 vCPUs (AMD EPYC, Intel Xeon).", "HSE06 relaxation and single point, in our DFT code, 3 runs (159 atoms): 373 to 608 s each on 16 vCPUs (AMD EPYC, Intel Xeon).", "the whole cell's rough r²SCAN force constants, by finite differences, in our DFT code, 5 runs (159 atoms): 166 to 243 s each on one H100.", "single points in r²SCAN, HSE06, DD-PBE0, HISS, with the search for lower states, in our DFT code, 2 runs (159 atoms): 48 to 57 s each on one H100."]}